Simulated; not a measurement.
{"film": "amorphous In–Ga oxide (In:Ga = 2:1)", "defect": "one Cl in place of an O", "series": "Cl atoms in place of O in amorphous In–Ga oxide (In:Ga = 2:1), from site to site", "method": "Plane-wave PAW DFT in our DFT code, at the one k-point (¼, ¼, ¼) and at the film's own fixed lattice. r²SCAN found the structures, with the middle of a smooth cutoff at 330 eV in the searches and then at 540 eV. HSE06, DD-PBE0 and HISS are single points at those structures, at 510 eV. DD-PBE0 has 1/ε∞ = 0.259 of exact exchange, by the film's calculated ε∞, and HISS is a double range-separated hybrid. An even number of electrons was relaxed without spin, and then tested for a lower magnetic state in r²SCAN, but not in the hybrids. \"HSE06, relaxed\" is no single point, but has each structure converged again in HSE06. At each charge DFT relaxed starting structures about the site. Where a first round of those gave a form of the wanted sort, with an even number of electrons, a learned potential proposed more. The lowest form of that sort was taken, which needn't be the lowest in the cell. Where hops were searched, it then settled, step by step, into any lower minimum that it reaches with its charge kept, either over less than 0.2 eV or, if that minimum is no hop away, by a way no higher than its lowest hop. The film wasn't annealed about it. At +1 it's the ion Cl⁻ at the chosen O's site, or within 2.5 Å of it. At −1, r²SCAN searched for a form that traps two further electrons on metals, of which one lies within 4.2 Å of that site or of the ion. Where there is none, or the level (+1/−1) lies over the conduction edge, it's a shallow donor as far as this search shows, and any such trap is at most metastable. Its starts had the ion at or beside its site, so that form and level are for an ion that has had no time to diffuse away. Parting into a neutral vacancy and a distant ion is often lower, and is estimated apart, where both were calculated. That adds the vacancy's formation energy to that of the added ion that is its cell's lowest in r²SCAN, with no interaction or barrier. Charge 0 wasn't searched, since all three traps of one electron that we tested gave it to the band in a larger cell. A hop moves the defect by over 1.5 Å, or changes which anions are bonded to each other. It keeps its charge all the way, and in r²SCAN has a barrier back of at least 0.15 eV. Ways on which the charge leaves for a band weren't aimed at, and don't count. A move of under 2.5 Å counts only if the ion both loses a metal and gains one. Changing places with an O was hardly searched. A hop may only cross the void that it's in, and leaving that can take several times as much, so the lowest doesn't show how mobile it is. Its hops were aimed at places between the film's atoms. Most leave its own site vacant, though an O may move in. Those by way of a second vacancy, which may be far lower, weren't searched. A hop's barrier is r²SCAN's highest saddle over the start, with no zero-point energy or correction for images. Where it has several, those within 0.1 eV of that one were tested too, and some lower ones, as where its prefactor is large. Its rate adds the waiting time over any of them that lengthens the wait by a quarter or more in some method. An untested one may still be the slowest. A rate is along that one way, and counts no time in any minimum but the start. A hop's end may fall further. A single hop may be undone, so these aren't the activation energies of diffusion. Climbing-image nudged elastic bands (NEBs) ran towards the likeliest neighbouring minima. A saddle was sought at each hump, and any that converged was relaxed down both sides, until saddles, or NEBs with no hump, joined the two ends, or a few rounds had run. The lowest hops found are given, with each sort of end in turn. Rates are from harmonic transition-state theory with quantum modes and no thermal expansion, times Skodje and Truhlar's tunnelling factor for a parabolic barrier. A prefactor is one saddle's rate divided by exp(−barrier/kT), so it includes the zero-point energy, which the barrier leaves out. Every method's rate has r²SCAN's prefactor, in which any other mode within 15 cm⁻¹ of zero counts as 15. The modes are the whole cell's, at the lower cutoff. Structures and charges are r²SCAN's. A way that was still unjoined after a few rounds of NEBs was dropped, unless those put it under every joined hop, in which case more were run. In, Ga and Zn count as bonded to O, F or N within 2.65, 2.35 and 2.5 Å, and to Cl within 0.35 more. Two anions are bonded within 2.1 Å, or 2.3 with Cl. A metal's count of O leaves out an added O₂. Its bond to O is broken or made if it passes that length by 0.15 Å on both sides.", "film's_making": "The film is modelled by 8 cubic, periodic and stoichiometric cells of 180 atoms, with no surface and no hydrogen of their own. A learned potential cooled each from a melt, at 10 K/ps from 1,900 to 700 K, at no pressure. r²SCAN relaxed the cells to zero pressure, though a cube keeps a shear stress of about 1 GPa, and aged them: it put a vacancy (neutral, and +2) or a proton at each O, or a hydride beside each metal atom, relaxed, undid that and relaxed again, and kept any form that was over 0.04 eV lower with no O–O or metal–metal bond. A wider search can still find lower ones. A sputtered or ALD film isn't made so, and its structure may differ.", "known_errors": "At 14 sites of seven such defects in two compositions, r²SCAN's search was repeated with about twice the starts and paths. Two, of F and Cl in an O's place, found lower starts and hadn't ended. Of the others' 14 lowest barriers, eight stayed within 0.05 eV, and six fell, by 3 to 23%, so a lower hop is often missed. Converged again in cells four times as large, in r²SCAN at the lower cutoff, 13 barriers moved by 0.06 eV (root mean square; 4% of their mean), and one of them by about 20%. Another, which moves 26 atoms, didn't converge there. At the same structures, 94 r²SCAN barriers, none of them O₂'s, differed in VASP by 0.05 eV (root mean square; 4% of their mean), and the oxide ion's by 9%. Against the RPA at the same structures, 131 barriers of F, Cl, N₂ and the oxide ion differed by 8% in r²SCAN, 4% in HSE06, 5% in DD-PBE0 and 14% in HISS (root mean squares, over their mean of 1.3 eV). These defects' prefactors weren't tested, and nor was the harmonic approximation.", "lab_check": "We know of no measured barrier or rate that is surely this defect's, so these values are unchecked.", "cell": {"atoms": "In48 Ga24 O108", "side_Å": 13.19, "film's_density_g/cm³": 6.44}, "site": "cell 3, site 81 (In2Ga2), an O that was chosen at random, apart from its cell's others", "charges": [{"charge": "+1", "start": {"it_is": "a chloride ion", "its_anions": [{"atom": "Cl", "its_metals_(and_how_many_O_each_has)": "Ga at 2.19 Å (3 O), Ga at 2.64 Å (4 O), In at 2.89 Å (5 O)", "Bader_charge_e": -0.63}]}, "search": "54 relaxations at neighbouring places, 26 NEBs and 25 saddles, some of which may be the same", "hops": [{"hop": "Cl moves to another place", "its_move_Å": 2.18, "its_metals": {"kept": "none", "lost": "InGa2", "gained": "In2"}, "from_its_site_at_the_start_and_the_end_Å": [0.2, 2.3], "an_O_ends_within_1_Å_of_where_it_was": false, "saddles_on_the_way": 6, "film's_change": {"furthest_move": "Cl by 2.18 Å", "move_over_0.5_Å": "1 Cl, 17 O, 5 Ga and 5 In", "bonds_broken": "11 In–O and 5 Ga–O", "bonds_made": "8 In–O and 8 Ga–O"}, "saddle": {"its_unstable_mode_moves_most": "Cl", "its_anions": [{"atom": "Cl", "its_metals_(and_how_many_O_each_has)": "Ga at 2.46 Å (4 O), In at 2.92 Å (5 O)", "Bader_charge_e": -0.69}], "atoms_within_3.5_Å_of_the_moving_Cl_xyz": "Cl 0.00 0.00 0.00; Ga -1.49 1.80 -0.78; In 1.52 -2.21 -1.16; O 1.07 -0.19 2.73; O 2.42 -1.60 0.52; O -1.52 2.31 1.03; O -1.05 1.23 -2.51; O -2.84 0.50 -0.80; In -2.05 -1.78 1.36; Ga 1.41 -1.90 2.02; O 0.01 -1.97 -2.54; O -0.18 -2.78 1.80; Ga 2.20 1.12 2.21", "imaginary_wavenumber_cm⁻¹": 94}, "end": {"it_is": "a chloride ion", "its_anions": [{"atom": "Cl", "its_metals_(and_how_many_O_each_has)": "In at 2.45 Å (5 O), In at 2.87 Å (5 O)", "Bader_charge_e": -0.64}]}, "end_over_the_start_eV": {"r²SCAN": 1.25, "HSE06": 1.33, "DD-PBE0": 1.34, "HISS": 1.4, "HSE06, relaxed": 1.36}, "barrier_eV": {"r²SCAN": 1.51, "HSE06": 1.7, "DD-PBE0": 1.73, "HISS": 1.99, "HSE06, relaxed": 1.72}, "barrier's_range_across_methods": {"eV": 0.48, "percent_of_their_mean": 28}, "zero-point_change_eV": -0.06, "rates": {"100 °C": {"prefactor_THz": 27.0, "log10_of_the_rate_per_second": {"r²SCAN": -6.9, "HSE06": -9.5, "DD-PBE0": -9.9, "HISS": -13.4, "HSE06, relaxed": -9.8}, "range_in_decades": 6.5}, "250 °C": {"prefactor_THz": 20.0, "log10_of_the_rate_per_second": {"r²SCAN": -1.2, "HSE06": -3.0, "DD-PBE0": -3.3, "HISS": -5.8, "HSE06, relaxed": -3.3}, "range_in_decades": 4.6}, "400 °C": {"prefactor_THz": 18.0, "log10_of_the_rate_per_second": {"r²SCAN": 2.0, "HSE06": 0.6, "DD-PBE0": 0.3, "HISS": -1.6, "HSE06, relaxed": 0.4}, "range_in_decades": 3.6}}, "notes": ["Much of the cell rearranges on the way, so its barrier and prefactor may depend strongly on the cell's size."]}], "barriers_of_the_other_hops_that_were_found,_in_r²SCAN_at_the_lower_cutoff_eV": [1.87, 2.73, 3.02, 3.38], "notes": ["While its hops were searched, it settled 0.19 eV under the first search's lowest form, in r²SCAN, and they start from there.", "r²SCAN's search also met a minimum 0.17 eV under the start, with the defect 3.2 Å away and 22 of the atoms moved by over 0.5 Å. That may be a gain of the film's own."]}], "note_on_the_runs": "A run of rough relaxations has up to four, with the time of all and the steps of the longest.", "run_times": ["rough r²SCAN relaxations of a search, in our DFT code, 15 runs (180 atoms): 659 to 2,059 s each on 4 vCPUs (AMD EPYC, Intel Xeon).", "rough r²SCAN bands, with their saddles and descents, in our DFT code, 26 runs (180 atoms): 393 to 4,789 s each on 4 vCPUs (AMD EPYC, Intel Xeon).", "r²SCAN saddle search and single point, in our DFT code (180 atoms): 651 s on 8 vCPUs (Intel Xeon).", "single points in HSE06, DD-PBE0, HISS, with the search for lower states, in our DFT code, 2 runs (180 atoms): 67 to 68 s each on one H100.", "HSE06 saddle search and single point, in our DFT code (180 atoms): 36 s on one H100.", "r²SCAN relaxation and single point, in our DFT code (180 atoms): 536 s on 8 vCPUs (Intel Xeon).", "HSE06 relaxation and single point, in our DFT code (180 atoms): 34 s on one H100.", "the whole cell's rough r²SCAN force constants, by finite differences, in our DFT code, 2 runs (180 atoms): 246 to 252 s each on one H100."]}